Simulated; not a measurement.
{"material": "Fm-3m Co₂FeAl(111) on P6₃/mmc MoSe₂(0001)", "family": "metals on semiconductors and insulators", "design": {"substrate": "MoSe2", "film": "Co2FeAl", "fit": 1}, "method": "One abrupt interface between two stoichiometric slabs in vacuum, at 0 K, with the film strained to the substrate. Indices are on the axes of each space group's standard setting. Each crystal was relaxed beforehand in r²SCAN+rVV10 in VASP. The learned potential PET-MAD ranked its faces and endings, and with D3 chose the arrangement, and but for magnetic metals and some other magnets set the film's thinning and inner displacements and each slab's far face, which DFT holds as they are. r²SCAN+rVV10 in our DFT code (PAW, 480 eV, dipole correction) relaxed up to 6 Å on each side of the interface, and the same atoms of each slab alone, for up to three pairs of endings. The values are those of the pair with the highest work of separation less the cost of its two cuts, which is the potential's less what the bare slabs gain in DFT. Band edges are those of the unstrained bulk crystals in HSE06, plus any spin–orbit shift from r²SCAN in VASP, lined up by the atoms' potentials in each slab's middle, and followed to the interface along any field there.", "check_against_measurements": {"summary": "The barriers were compared with published measurements on 249 pairs, whatever face was measured and with a pair's two barriers related by its measured gap, and were 0.45 eV off for electrons and 0.53 for holes (root mean square), with the largest misses on wide gaps. Their differences between two substrates under one metal beat predicting none, though for electrons only narrowly without the gaps of over 5 eV, but those between two metals on one substrate didn't: they were 0.44 eV off against 0.38, though 70% of those measured at 0.2 eV or more had the right sign. The works were compared with those of 62 pairs, mostly from liquid drops on ceramics or glass and then raised by 28% (the median by which the solid metals' calculated surface energies exceed their liquids' measured surface tensions), and were 0.76 J/m² too high on average, most of all on nitrides, SiC and diamond, and their differences were worse than predicting none (1.04 against 0.54 J/m²). The dipole is unchecked. Where two metals' barriers were calculated to differ by 0.65 eV or more, the measured difference was typically a third of that, so a ranking of metals is the calculation's, and may not hold in real contacts. The 25 electron barriers that were calculated at 0.6 eV or less, with 1.5 eV or more for holes, were 0.5 eV too low on average. About a fifth of the library was added after this comparison: most of its magnets, ordered alloys and semimetals, every crystal of over 24 atoms, and those with Pr, Nd or a noble gas. Eleven electron barriers with those metals, seven of them Cr's, were then 0.77 eV off, or 0.43 without Cr on BN, which was 2.2 eV too low. Three more were stopped unfinished.", "properties": {"electron barrier": {"bar": "missed, with an error in a change of substrate of 0.63 eV, against a bar of 0.40 and 1.31 for predicting no change", "least_change_taken_as_resolved": "0.65 eV"}, "hole barrier": {"bar": "missed, with an error in a change of substrate of 0.80 eV, against a bar of 0.40 and 1.71 for predicting no change", "least_change_taken_as_resolved": "0.8 eV"}}, "failed": {"a barrier's change between two metals on one substrate": "an error of 0.44 eV, against a bar of 0.40 and 0.38 for predicting no change", "work of separation": "an error in a change of 1.04 J/m², against a bar of 0.45 and 0.54 for predicting no change"}}, "known_limit": "Against measurements of liquid metals on crystals with a gap, this method's works of separation did worse than predicting no change. They are those of ideal, clean faces, and can be many times the measured ones, above all on diamond, SiC and nitrides.", "warnings": ["Nothing tests how far the two crystals would react in time, or whether this interface could be grown. Other faces, endings or oxygen contents can give very different values."], "substrate": {"formula": "MoSe2", "space_group": "P6_3/mmc", "lattice_lengths_A": [3.31, 3.31, 13.126], "face": "(0001)", "cells_in_the_ending": 1, "outer_planes_before_relaxing": "Se, Mo at 1.7 Å", "on_the_relaxed_bare_face": "each element's outermost atom lies at a depth of 0.0 Å for Se and 1.7 Å for Mo", "hse06_gap_eV": 1.4, "r2scan_rvv10_gap_without_spin_orbit_coupling_eV": 1.0, "spin_orbit_coupling_included": true, "bare_ionisation_energy_eV": 5.4, "bare_electron_affinity_eV": 4.0}, "film": {"formula": "Co2FeAl", "space_group": "Fm-3m", "lattice_lengths_A": [5.644, 5.644, 5.644], "face": "(111)", "cells_in_the_ending": 1, "outer_planes_before_relaxing": "Co, Fe at 0.8 Å, Co at 1.6 Å, Al at 2.4 Å", "on_the_relaxed_bare_face": "each element's outermost atom lies at a depth of 0.0 Å for Co, 0.9 Å for Fe and 2.5 Å for Al", "note": "The lattice lengths are the unstrained crystal's, and the bare levels the strained film's.", "bare_work_function_eV": 4.1}, "fit": "3 cells of Co₂FeAl(111) on 4 of MoSe₂(0001), with [11-2] along [11-20], in 38.0 Å² and 96 atoms; the film is strained by −4.2% and −4.2% in the plane and +4.7% along its normal", "values": {"electron_barrier_eV": 0.57, "hole_barrier_eV": 0.83, "work_of_separation_J_per_m2": 1.33, "shortest_distance_across_A": 2.37, "interface_dipole_eV": -0.47}, "standard_errors": {}, "definitions": {"electron_barrier_eV": "The substrate's conduction edge less the Fermi level.", "hole_barrier_eV": "The Fermi level less the substrate's valence edge.", "work_of_separation_J_per_m2": "The energy to part the interface into two relaxed slabs, with the film still strained.", "shortest_distance_across_A": "The shortest distance between an atom of the substrate and one of the film.", "interface_dipole_eV": "How far joining raises the film's levels against the substrate's, from where a common vacuum level puts them."}, "search": ["the learned potential PET-MAD, with D3's dispersion, relaxed 30 placings of 3 pairs of endings, and has a work of separation of 1.57 J/m² for this one", "MoSe₂ ends, before relaxing and in one cell of its face, in Se, Mo at 1.7 Å", "Co₂FeAl ends, before relaxing and in one cell of its face, in Co, Fe at 0.8 Å, Co at 1.6 Å, Al at 2.4 Å", "the potential has no spin, and was given Ni in place of Co and Cr in place of Fe", "in the search, ferromagnetic Co₂FeAl kept its bulk's structure throughout"], "other_endings": ["in the same DFT with Co₂FeAl ending in Fe, Co at 0.8 Å, Al at 1.6 Å, Co at 2.4 Å, which ranks 0.52 J/m² behind: electron barrier 0.55 eV, hole barrier 0.86 eV, dipole −0.37 eV and work of separation 1.14 J/m², with a bare work function of 4.18 eV for Co₂FeAl and Fe–Se nearest across (its joined cell's furthest atom, of Fe, moved 0.26 Å)", "in the same DFT with Co₂FeAl ending in Al, Co at 0.8 Å, Fe at 1.6 Å, Co at 2.4 Å, which ranks 0.66 J/m² behind: electron barrier 0.46 eV, hole barrier 0.94 eV, dipole −0.26 eV and work of separation 0.64 J/m², with a bare work function of 4.19 eV for Co₂FeAl and Al–Se nearest across (its joined cell's furthest atom, of Co, moved 0.30 Å)"], "bonding": "shortest distance across 2.37 Å (Co–Se, the film's atom first); contacts within 1.17 times their covalent radii and 0.7 Å of both atoms' shortest: Co–Se 7.9 per nm² at 2.37 Å, Fe–Se 2.6 per nm² at 2.77 Å", "structure": {"cell_A": [[6.62, 0.0, 0.0], [-3.31, 5.733, 0.0], [0.0, 0.0, 51.2]], "symbols": "Se Mo Se Se Mo Se Se Mo Se Se Mo Se Se Mo Se Se Mo Se Se Mo Se Se Mo Se Se Mo Se Se Mo Se Se Mo Se Se Mo Se Se Mo Se Se Mo Se Se Mo Se Se Mo Se Al Co Fe Co Al Co Fe Co Al Co Fe Co Al Co Fe Co Al Co Fe Co Al Co Fe Co Al Co Fe Co Al Co Fe Co Al Co Fe Co Al Co Fe Co Al Co Fe Co Al Co Fe Co", "substrate_atoms": 48, "positions_from_the_learned_potential_A": [[1.66, 0.96, 6.7], [0.0, 1.91, 8.35], [1.66, 0.95, 10.0], [0.0, 1.91, 13.28], [1.66, 0.96, 14.94], [0.0, 1.91, 16.6], [1.66, 0.96, 19.85], [0.0, 1.91, 21.51], [1.66, 0.96, 23.17], [0.01, 1.91, 26.4], [1.66, 0.91, 28.06], [-0.01, 1.92, 29.68], [0.0, 3.82, 6.7], [-1.65, 4.78, 8.35], [0.0, 3.82, 10.0], [-1.66, 4.78, 13.28], [0.0, 3.82, 14.94], [-1.66, 4.78, 16.6], [0.0, 3.82, 19.85], [-1.66, 4.78, 21.51], [0.0, 3.82, 23.17], [-1.65, 4.77, 26.38], [-0.02, 3.84, 28.06], [-1.65, 4.77, 29.84], [4.97, 0.96, 6.7], [3.31, 1.91, 8.35], [4.97, 0.95, 10.0], [3.31, 1.91, 13.28], [4.96, 0.96, 14.94], [3.31, 1.91, 16.6], [4.96, 0.96, 19.85], [3.31, 1.91, 21.51], [4.96, 0.96, 23.17], [3.31, 1.9, 26.4], [4.97, 0.95, 28.03], [3.32, 1.88, 29.68], [3.31, 3.82, 6.7], [1.66, 4.78, 8.35], [3.31, 3.82, 10.0], [1.66, 4.78, 13.28], [3.31, 3.82, 14.94], [1.66, 4.78, 16.6], [3.31, 3.82, 19.85], [1.66, 4.78, 21.51], [3.31, 3.82, 23.17], [1.67, 4.76, 26.41], [3.35, 3.83, 28.06], [1.69, 4.78, 29.68], [-0.54, 2.87, 44.5], [0.56, 0.96, 43.65], [1.67, 2.87, 42.8], [-0.54, 2.87, 41.95], [0.56, 0.96, 41.09], [1.67, 2.87, 40.24], [-0.54, 2.87, 39.39], [0.56, 0.96, 38.54], [1.67, 2.87, 37.68], [-0.54, 2.87, 36.83], [0.56, 0.96, 35.98], [1.67, 2.87, 35.13], [-0.54, 2.87, 34.27], [0.56, 0.96, 33.42], [1.67, 2.87, 32.57], [-0.54, 2.87, 31.72], [2.77, 4.78, 44.5], [3.87, 2.87, 43.65], [-1.64, 4.78, 42.8], [2.77, 4.78, 41.95], [3.87, 2.87, 41.09], [-1.64, 4.78, 40.24], [2.77, 4.78, 39.39], [3.87, 2.87, 38.54], [-1.64, 4.78, 37.68], [2.77, 4.78, 36.83], [3.87, 2.87, 35.98], [-1.64, 4.78, 35.13], [2.77, 4.78, 34.27], [3.87, 2.87, 33.42], [-1.64, 4.78, 32.57], [2.77, 4.78, 31.72], [2.77, 0.96, 44.5], [0.56, 4.78, 43.65], [4.98, 0.96, 42.8], [2.77, 0.96, 41.95], [0.56, 4.78, 41.09], [4.98, 0.96, 40.24], [2.77, 0.96, 39.39], [0.56, 4.78, 38.54], [4.98, 0.96, 37.68], [2.77, 0.96, 36.83], [0.56, 4.78, 35.98], [4.98, 0.96, 35.13], [2.77, 0.96, 34.27], [0.56, 4.78, 33.42], [4.98, 0.96, 32.57], [2.77, 0.96, 31.72]], "relaxed_positions_A": [[1.66, 0.96, 6.7], [0.0, 1.91, 8.35], [1.66, 0.95, 10.0], [0.0, 1.91, 13.28], [1.66, 0.96, 14.94], [0.0, 1.91, 16.6], [1.66, 0.96, 19.85], [0.0, 1.91, 21.51], [1.66, 0.96, 23.17], [0.02, 1.93, 26.4], [1.64, 0.92, 28.07], [-0.02, 1.92, 29.7], [0.0, 3.82, 6.7], [-1.65, 4.78, 8.35], [0.0, 3.82, 10.0], [-1.66, 4.78, 13.28], [0.0, 3.82, 14.94], [-1.66, 4.78, 16.6], [0.0, 3.82, 19.85], [-1.66, 4.78, 21.51], [0.0, 3.82, 23.17], [-1.65, 4.78, 26.4], [-0.02, 3.85, 28.07], [-1.65, 4.78, 29.89], [4.97, 0.96, 6.7], [3.31, 1.91, 8.35], [4.97, 0.95, 10.0], [3.31, 1.91, 13.28], [4.96, 0.96, 14.94], [3.31, 1.91, 16.6], [4.96, 0.96, 19.85], [3.31, 1.91, 21.51], [4.96, 0.96, 23.17], [3.29, 1.91, 26.4], [4.97, 0.95, 28.02], [3.32, 1.88, 29.7], [3.31, 3.82, 6.7], [1.66, 4.78, 8.35], [3.31, 3.82, 10.0], [1.66, 4.78, 13.28], [3.31, 3.82, 14.94], [1.66, 4.78, 16.6], [3.31, 3.82, 19.85], [1.66, 4.78, 21.51], [3.31, 3.82, 23.17], [1.67, 4.75, 26.4], [3.35, 3.82, 28.07], [1.68, 4.8, 29.7], [-0.54, 2.87, 44.45], [0.56, 0.96, 43.6], [1.67, 2.87, 42.75], [-0.54, 2.87, 41.89], [0.56, 0.96, 41.04], [1.67, 2.87, 40.19], [-0.54, 2.87, 39.34], [0.56, 0.96, 38.48], [1.67, 2.87, 37.63], [-0.54, 2.87, 36.8], [0.56, 0.96, 35.98], [1.66, 2.87, 35.16], [-0.54, 2.87, 34.3], [0.57, 0.95, 33.44], [1.67, 2.87, 32.7], [-0.52, 2.86, 31.82], [2.77, 4.78, 44.45], [3.87, 2.87, 43.6], [-1.64, 4.78, 42.75], [2.77, 4.78, 41.89], [3.87, 2.87, 41.04], [-1.64, 4.78, 40.19], [2.77, 4.78, 39.34], [3.87, 2.87, 38.48], [-1.64, 4.78, 37.63], [2.77, 4.78, 36.8], [3.87, 2.87, 35.98], [-1.65, 4.78, 35.15], [2.76, 4.78, 34.3], [3.88, 2.88, 33.44], [-1.65, 4.78, 32.66], [2.75, 4.78, 31.82], [2.77, 0.96, 44.45], [0.56, 4.78, 43.6], [4.98, 0.96, 42.75], [2.77, 0.96, 41.89], [0.56, 4.78, 41.04], [4.98, 0.96, 40.19], [2.77, 0.96, 39.34], [0.56, 4.78, 38.48], [4.98, 0.96, 37.63], [2.77, 0.96, 36.8], [0.56, 4.78, 35.98], [4.97, 0.96, 35.15], [2.77, 0.96, 34.3], [0.55, 4.78, 33.43], [4.97, 0.96, 32.69], [2.77, 0.98, 31.82]], "largest_force_eV_per_A": 0.03}, "run_times": ["structure search with the learned potential PET-MAD and D3 (96 atoms): 127 s on 16 vCPUs (AMD EPYC).", "r²SCAN+rVV10 potentials and edges of a bulk crystal in our DFT code (6 atoms): 5 s on 16 vCPUs (AMD EPYC).", "HSE06 band edges of a bulk crystal in our DFT code (6 atoms): 9 s on 16 vCPUs (AMD EPYC).", "r²SCAN+rVV10 relaxation of a slab in our DFT code, 8 runs (48 to 96 atoms): 83 to 4,688 s each on 16 vCPUs (AMD EPYC, Intel Xeon).", "r²SCAN+rVV10 single point of a slab in our DFT code, 3 runs (96 atoms): 326 to 1,077 s each on 60 vCPUs (AMD EPYC).", "r²SCAN+rVV10 single point of a slab in our DFT code, 4 runs (48 atoms): 81 to 263 s each on 16 vCPUs (AMD EPYC, Intel Xeon)."]}